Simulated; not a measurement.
{"material": "P-3m1 TiS₂(0001) on R-3m MgAl₂Se₄(0001)", "family": "junctions of semiconductors and insulators", "design": {"substrate": "MgAl2Se4", "film": "TiS2", "fit": 1}, "method": "One abrupt interface between two stoichiometric slabs in vacuum, at 0 K, with the film strained to the substrate. Indices are on the axes of each space group's standard setting. Each crystal was relaxed beforehand in r²SCAN+rVV10 in VASP. The learned potential PET-MAD ranked its faces and endings, and with D3 chose the arrangement, and but for magnetic metals and some other magnets set the film's thinning and inner displacements and each slab's far face, which DFT holds as they are. r²SCAN+rVV10 in our DFT code (PAW, 480 eV, dipole correction) relaxed up to 6 Å on each side of the interface, and the same atoms of each slab alone, for up to three pairs of endings. The values are those of the pair with the highest work of separation less the cost of its two cuts, which is the potential's less what the bare slabs gain in DFT. Band edges are those of the unstrained bulk crystals in HSE06, plus any spin–orbit shift from r²SCAN in VASP, lined up by the atoms' potentials in each slab's middle, and followed to the interface along any field there.", "check_against_measurements": {"summary": "The valence offsets were compared with published measurements on 103 pairs, whatever face was measured, and the conduction offsets on 40, many of them derived from measured gaps. They were 0.91 and 0.93 eV off (root mean square). Half of the valence offsets were within 0.38 eV, but 19 missed by over 1 eV, and the worst by 3.9 eV. Sorted afterwards, those with a face that is said to be made neutral by a partly filled plane, or with a warning of a field, did no better than predicting no change, and those with a gap of over 6 eV were about 1.2 eV off. The work and the dipole are unchecked. About a fifth of the library was added after this comparison: most of its magnets, ordered alloys and semimetals, every crystal of over 24 atoms, and those with Pr, Nd or a noble gas.", "properties": {"valence offset": {"bar": "missed, with a mean error in a change of 0.92 eV, against a bar of 0.35 and 1.76 for predicting no change", "least_change_taken_as_resolved": "0.95 eV"}, "conduction offset": {"bar": "missed, with a mean error in a change of 0.70 eV, against a bar of 0.35 and 1.42 for predicting no change", "least_change_taken_as_resolved": "0.95 eV"}}}, "known_limit": "Our DFT code often warns that a k-mesh, which is shifted off Γ, lacks the crystal's symmetry. For 107 bulk crystals with that warning, the HSE06 gaps were within 0.1 eV of VASP's. Its effect on the slabs is untested.", "warnings": ["Nothing tests how far the two crystals would react in time, or whether this interface could be grown. Other faces, endings or oxygen contents can give very different values."], "substrate": {"formula": "MgAl2Se4", "space_group": "R-3m", "lattice_lengths_A": [3.874, 3.874, 38.571], "face": "(0001)", "cells_in_the_ending": 1, "outer_planes_before_relaxing": "Se, Al at 1.1 Å", "on_the_relaxed_bare_face": "each element's outermost atom lies at a depth of 0.0 Å for Se, 1.1 Å for Al and 4.8 Å for Mg", "hse06_gap_eV": 1.96, "r2scan_rvv10_gap_without_spin_orbit_coupling_eV": 1.75, "spin_orbit_coupling_included": true, "bare_ionisation_energy_eV": 5.38, "bare_electron_affinity_eV": 3.42}, "film": {"formula": "TiS2", "space_group": "P-3m1", "lattice_lengths_A": [3.412, 3.412, 5.724], "face": "(0001)", "cells_in_the_ending": 1, "outer_planes_before_relaxing": "S, Ti at 1.4 Å, S at 2.8 Å", "on_the_relaxed_bare_face": "each element's outermost atom lies at a depth of 0.0 Å for S and 1.4 Å for Ti", "note": "The lattice lengths are the unstrained crystal's, and the bare levels the strained film's.", "hse06_gap_eV": 0.61, "r2scan_rvv10_gap_without_spin_orbit_coupling_eV": 0.12, "spin_orbit_coupling_included": false, "bare_ionisation_energy_eV": 6.18, "bare_electron_affinity_eV": 5.57}, "fit": "4 cells of TiS₂(0001) on 3 of MgAl₂Se₄(0001), with [2-1-10] along [10-10], in 39.0 Å² and 90 atoms; the film is strained by −1.7% and −1.7% in the plane and +1.9% along its normal", "values": {"valence_offset_eV": 0.08, "conduction_offset_eV": -1.27, "work_of_separation_J_per_m2": 0.25, "shortest_distance_across_A": 3.49, "interface_dipole_eV": 0.88, "alignment": "between types I and II, as the two valence edges are nearly level"}, "standard_errors": {}, "definitions": {"valence_offset_eV": "The film's valence edge less the substrate's.", "conduction_offset_eV": "The film's conduction edge less the substrate's.", "work_of_separation_J_per_m2": "The energy to part the interface into two relaxed slabs, with the film still strained.", "shortest_distance_across_A": "The shortest distance between an atom of the substrate and one of the film.", "interface_dipole_eV": "How far joining raises the film's levels against the substrate's, from where a common vacuum level puts them."}, "search": ["the learned potential PET-MAD, with D3's dispersion, relaxed 32 placings, and has a work of separation of 0.33 J/m² for this one", "MgAl₂Se₄ ends, before relaxing and in one cell of its face, in Se, Al at 1.1 Å", "TiS₂ ends, before relaxing and in one cell of its face, in S, Ti at 1.4 Å, S at 2.8 Å"], "other_endings": [], "bonding": "shortest distance across 3.49 Å (S–Se, the film's atom first); contacts within 1.17 times their covalent radii and 0.7 Å of both atoms' shortest: none", "structure": {"cell_A": [[0.0, 6.71, 0.0], [-5.811, -3.355, 0.0], [0.0, 0.0, 60.48]], "symbols": "Se Al Se Mg Se Al Se Se Al Se Mg Se Al Se Se Al Se Mg Se Al Se Se Al Se Mg Se Al Se Se Al Se Mg Se Al Se Se Al Se Mg Se Al Se S Ti S S Ti S S Ti S S Ti S S Ti S S Ti S S Ti S S Ti S S Ti S S Ti S S Ti S S Ti S S Ti S S Ti S S Ti S S Ti S", "substrate_atoms": 42, "positions_from_the_learned_potential_A": [[-1.93, 1.1, 7.25], [-3.87, 2.22, 8.31], [-3.87, 2.24, 10.59], [-1.94, 1.12, 12.02], [-1.94, 3.36, 13.46], [-3.87, 0.0, 15.74], [-1.94, 1.12, 16.79], [-1.94, 3.36, 20.11], [-1.94, 1.12, 21.16], [-1.94, 1.12, 23.45], [-3.87, 0.0, 24.88], [-3.87, 2.23, 26.31], [-3.87, 2.23, 28.6], [-3.86, -0.01, 29.64], [-3.87, 4.46, 7.25], [-5.81, -1.13, 8.31], [-5.81, -1.12, 10.59], [-3.87, -2.24, 12.02], [-3.87, -0.0, 13.46], [-0.0, 0.0, 15.74], [-3.87, -2.24, 16.79], [-3.87, -0.0, 20.11], [-3.87, -2.24, 21.16], [-3.87, -2.24, 23.45], [0.0, 0.0, 24.88], [-5.81, -1.12, 26.31], [-5.81, -1.12, 28.6], [-0.01, 6.7, 29.63], [-5.81, 1.1, 7.25], [-1.93, 5.58, 8.31], [-1.94, 5.59, 10.59], [0.0, 4.47, 12.02], [-0.0, -0.0, 13.46], [-1.94, 3.36, 15.74], [-5.81, 1.12, 16.79], [-0.0, -0.0, 20.11], [0.0, 4.47, 21.16], [-5.81, 1.12, 23.45], [-1.94, 3.36, 24.88], [-1.94, 5.59, 26.3], [-1.94, 5.59, 28.59], [-1.94, 3.37, 29.63], [-1.0, 3.95, 53.23], [-2.94, 3.95, 51.8], [-1.97, -1.08, 50.37], [-1.01, 3.95, 47.43], [-2.94, 3.95, 46.0], [-1.97, -1.08, 44.57], [-1.01, 3.95, 41.6], [-2.94, 3.95, 40.17], [-1.97, -1.08, 38.74], [-1.01, 3.95, 35.8], [-2.93, 3.95, 34.37], [-1.98, -1.09, 32.92], [-1.0, 0.6, 53.23], [-2.94, 0.59, 51.8], [-1.97, 2.28, 50.37], [-1.01, 0.6, 47.43], [-2.94, 0.6, 46.0], [-1.97, 2.27, 44.57], [-1.01, 0.6, 41.6], [-2.94, 0.6, 40.17], [-1.97, 2.27, 38.74], [-1.01, 0.59, 35.8], [-2.94, 0.58, 34.37], [-1.97, 2.26, 32.94], [-3.91, 2.28, 53.23], [-0.04, 5.63, 51.8], [-4.88, -2.76, 50.37], [-3.91, 2.27, 47.43], [-0.04, 5.63, 46.0], [-4.88, -2.76, 44.57], [-3.91, 2.27, 41.6], [-0.04, 5.63, 40.17], [-4.88, -2.76, 38.74], [-3.91, 2.27, 35.79], [-0.03, 5.63, 34.37], [-4.87, -2.76, 32.94], [-3.91, -1.08, 53.23], [-0.04, 2.27, 51.8], [-4.88, 0.6, 50.37], [-3.91, -1.08, 47.43], [-0.04, 2.27, 46.0], [-4.88, 0.6, 44.57], [-3.91, -1.08, 41.6], [-0.04, 2.27, 40.17], [-4.88, 0.6, 38.74], [-3.91, -1.09, 35.8], [-0.04, 2.27, 34.37], [-4.89, 0.59, 32.94]], "relaxed_positions_A": [[-1.93, 1.1, 7.25], [-3.87, 2.22, 8.31], [-3.87, 2.24, 10.59], [-1.94, 1.12, 12.02], [-1.94, 3.36, 13.46], [-3.87, 0.0, 15.74], [-1.94, 1.12, 16.79], [-1.94, 3.36, 20.11], [-1.94, 1.12, 21.16], [-1.94, 1.12, 23.45], [-3.87, 0.0, 24.88], [-3.87, 2.23, 26.31], [-3.87, 2.23, 28.6], [-3.86, -0.01, 29.64], [-3.87, 4.46, 7.25], [-5.81, -1.13, 8.31], [-5.81, -1.12, 10.59], [-3.87, -2.24, 12.02], [-3.87, 0.0, 13.46], [0.0, 0.0, 15.74], [-3.87, -2.24, 16.79], [-3.87, 0.0, 20.11], [-3.87, -2.24, 21.16], [-3.87, -2.24, 23.45], [0.0, 0.0, 24.88], [-5.81, -1.12, 26.31], [-5.81, -1.12, 28.6], [-0.01, 6.7, 29.63], [-5.81, 1.1, 7.25], [-1.93, 5.58, 8.31], [-1.94, 5.59, 10.59], [0.0, 4.47, 12.02], [0.0, 0.0, 13.46], [-1.94, 3.36, 15.74], [-5.81, 1.12, 16.79], [0.0, 0.0, 20.11], [0.0, 4.47, 21.16], [-5.81, 1.12, 23.45], [-1.94, 3.36, 24.88], [-1.94, 5.59, 26.3], [-1.94, 5.59, 28.59], [-1.94, 3.37, 29.63], [-1.0, 3.95, 53.23], [-2.94, 3.95, 51.8], [-1.97, -1.08, 50.37], [-1.01, 3.95, 47.43], [-2.94, 3.95, 46.0], [-1.97, -1.08, 44.57], [-1.01, 3.95, 41.6], [-2.94, 3.95, 40.17], [-1.97, -1.08, 38.74], [-1.01, 3.95, 35.8], [-2.93, 3.95, 34.37], [-1.98, -1.09, 32.92], [-1.0, 0.6, 53.23], [-2.94, 0.59, 51.8], [-1.97, 2.28, 50.37], [-1.01, 0.6, 47.43], [-2.94, 0.6, 46.0], [-1.97, 2.27, 44.57], [-1.01, 0.6, 41.6], [-2.94, 0.6, 40.17], [-1.97, 2.27, 38.74], [-1.01, 0.59, 35.8], [-2.94, 0.58, 34.37], [-1.97, 2.26, 32.94], [-3.91, 2.28, 53.23], [-0.04, 5.63, 51.8], [-4.88, -2.76, 50.37], [-3.91, 2.27, 47.43], [-0.04, 5.63, 46.0], [-4.88, -2.76, 44.57], [-3.91, 2.27, 41.6], [-0.04, 5.63, 40.17], [-4.88, -2.76, 38.74], [-3.91, 2.27, 35.79], [-0.03, 5.63, 34.37], [-4.87, -2.76, 32.94], [-3.91, -1.08, 53.23], [-0.04, 2.27, 51.8], [-4.88, 0.6, 50.37], [-3.91, -1.08, 47.43], [-0.04, 2.27, 46.0], [-4.88, 0.6, 44.57], [-3.91, -1.08, 41.6], [-0.04, 2.27, 40.17], [-4.88, 0.6, 38.74], [-3.91, -1.09, 35.8], [-0.04, 2.27, 34.37], [-4.89, 0.59, 32.94]], "largest_force_eV_per_A": 0.059}, "run_times": ["structure search with the learned potential PET-MAD and D3 (90 atoms): 111 s on 16 vCPUs (AMD EPYC).", "r²SCAN+rVV10 potentials and edges of a bulk crystal in our DFT code, 2 runs (3 to 7 atoms): 9 to 10 s each on 16 vCPUs (AMD EPYC, Intel Xeon).", "HSE06 band edges of a bulk crystal in our DFT code, 2 runs (3 to 7 atoms): 10 to 12 s each on 16 vCPUs (AMD EPYC, Intel Xeon).", "r²SCAN+rVV10 relaxation of a slab in our DFT code, 3 runs (42 to 90 atoms): 40 to 159 s each on 16 vCPUs (AMD EPYC, Intel Xeon).", "r²SCAN+rVV10 single point of a slab in our DFT code, 3 runs (42 to 90 atoms): 34 to 122 s each on 16 vCPUs (Intel Xeon)."]}